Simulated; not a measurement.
{"formula": "PtSc7Br12", "space_group": "R-3", "property": "magnetic ordering temperature, exchange couplings and magnons", "method": {"name": "r²SCAN+rVV10 fit to collinear orders' energies, with a classical Monte Carlo", "program": "The DFT code and UppASD 6.0.2", "known_error": "On insulators in our tests, it came within a quarter of the measured ordering temperature for 8 of 17, and was mostly too high."}, "notes": ["These values belong to the calculated collinear order, which may well not be the real one, and another order would have others.", "The couplings are from the energies of collinear orders, with the relaxed crystal held. 6 runs were made, in cells of up to 40 atoms. The k-meshes have 18 to 27 points.", "The Curie–Weiss temperature is much rougher than an ordering temperature, and can have the wrong sign where couplings compete.", "A coupling's neighbours are the number of such pairs that an atom of its first site has, on average.", "With the same couplings, quantum spins S would have mean-field and Curie–Weiss temperatures (S + 1)/S times as large as these classical ones.", "An element's sites are numbered as they come in the structure.", "The values leave out spin–orbit coupling.", "The remaining notes are on the crystal's structure and ground state.", "Without a U, the gap in r²SCAN+rVV10 of a compound with moments on an open d shell can be several times too narrow.", "r²SCAN+rVV10 can choose the wrong magnetic order, or give one to a crystal that really has none."], "caution": "Some of these results are doubtful; see the notes after them.", "structure": {"cell": {"a": 13.921, "c": 9.49}, "sites": [["Pt", "3a", 0, 0, 0], ["Sc", "3b", 0, 0, 0.5], ["Sc", "18f", 0.0468, 0.1669, 0.8459], ["Br", "18f", 0.0216, 0.5862, 0.6604], ["Br", "18f", 0.0515, 0.1809, 0.3377]], "relaxed_in": "r²SCAN+rVV10", "starting_structure": "a guess, made by putting other elements into another crystal's structure, and relaxing or resizing it with learned potentials"}, "values": {"curie_temperature_K": 1.4, "mean_field_temperature_K": 1.9, "curie_weiss_temperature_K": 1.9, "model_keeps_the_order": true, "magnon_bandwidth_meV": 2.0, "mean_spins_with_what_they_induce_μB": {"Sc1": 1.0}, "chief_couplings": [{"pair": "Sc1–Sc1", "distance_Å": 8.64, "neighbours": 6, "J_meV": 0.08}]}, "ground_state": {"method": "r²SCAN+rVV10", "program": "dft", "energy_above_hull_meV_per_atom": 0, "magnetic_order": "ferromagnetic", "kind_of_order_is_decided_in_this_method": false}, "notes_on_the_results": {"notes": ["They are fitted to E = −Σ J e·e over pairs of unit vectors, so a positive J favours parallel spins. There is 1 coupling, out to 8.6 Å, which takes in those of longer bonds. The fit misses the energies by 0.03 meV per spin, where those energies span 0.49 meV per spin. So large a misfit could hide weak couplings that matter, so the results are rough.", "All of one atom's couplings add up to: Sc1 +0.49 meV.", "In the model this order is stable against every small turn, so no spiral, canting or other order lies lower.", "The order's stiffness depends on distant couplings, which stand in for all longer ones, so the Monte Carlo's figure is rough.", "The magnons are from linear spin-wave theory without anisotropy, and the stiffness D of ħω = Dq² is 11 meV Å², the geometric mean of three principal values that run from 4.9 to 16. That is an exchange stiffness A of 0.01 pJ/m. But the long waves depend too much on distant couplings for that to be given as a value.", "The remaining notes are on the crystal's structure and ground state.", "The magnetic order is undecided, since the lowest states are too close to rank with confidence. The spins lie 8.6 Å or more apart and hardly couple, so they would be paramagnetic at all but the lowest temperatures."]}, "run_times": {"this_property": ["r²SCAN+rVV10 single point, 6 runs (40 atoms, spin-polarised): from 20 s (3×3×3 k-mesh) to 96 s (24 k-points) on 16 vCPUs (Intel Xeon), summing to 5.3 min.", "UppASD, classical Heisenberg Monte Carlo temperature scan with the model's ground state and spin waves (1 spin and 3 couplings per cell, supercells of some thousands of spins): 16 s on 16 vCPUs (Intel Xeon).", "Together these used 90 vCPU-minutes."]}}